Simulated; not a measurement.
{"series": "Au clusters on W(110), with half a layer of O in threefold hollows (2×1)", "what_changes": "the number of atoms", "about": "These values are gathered from the members' own records, and the series may have further members that aren't given here. A pair of members is compared in the methods that have both. The methods disagree on it if two put it in opposite orders, each by more than any stated margin, and it's otherwise too close to tell if one is within that margin. Signs are counted likewise. A percentage is null where the mean size is within the margin. Agreement between methods doesn't show that they're right.", "quantities": [{"quantity": "heaped less flat, for the whole cluster (positive if flat is lower), in eV", "methods_and_checks": ["Slab DFT in our DFT code, on the lowest flat and heaped clusters that a search with learned potentials and DFT found. Each semilocal method relaxed those, and any hybrid's or VASP's values are single points. A positive binding is a gain. One that breaks or much stretches a bond of the slab counts as reacted, and is used only where no other was found, or where most clusters react. A cluster is heaped if an atom sits on top of others, or stands over 1.2 Å above one and clearly further from the slab, so an upright one counts. Any other is called flat, and can be tilted, puckered or even three-dimensional. Either may be a saddle. This method missed our own marks against measurements. In r²SCAN+rVV10, dimers' binding on metals had a median error of 47% (0.09 eV; always guessing the measured median gives 34%), too strong in 6 of 14, with the right sign in 10 of 11 changes over 0.1 eV. Lone atoms' binding, nearly all on metals, had a median error of 26% (0.53 eV; always guessing the measured median gives 15%), too strong in 21 of 26, with the right sign in 48 of 62 changes over 0.1 eV. Whether the flat cluster of six is the lower gave the observed wetting in 50 of 59 pairs, and wrongly said 'wets' in 9 and 'does not wet' in 0, while guessing that metals alone are wetted gets 50. No nitride, silica or passivated face was among these. The search can miss a form's lowest cluster, and the slab, its mesh or a sheet's cell can be too small. A search of twice the effort from another seed, on 25 random pairs whose surface mostly stays intact, ended over 0.1 eV lower for 8 of 129 structures and as much higher for 1 (by at most 1.2 eV, or 11% of that one's binding against free atoms). It found 6 forms that the first hadn't, and missed 3. With a denser mesh (and a metal one layer thicker) or a wider sheet, the binding per atom of 12 clusters of four against free atoms moved by at most 0.09 eV (2%). Heaped less flat moved by at most 0.11 eV (10% of its mean size), but for one case whose new search missed the lowest heap, by 2.0 eV."], "members": [{"member": "2 atoms", "r²SCAN+rVV10": 1.51, "RPBE": 0.82, "PBEsol": 1.43}, {"member": "3 atoms", "r²SCAN+rVV10": 0.79, "RPBE": 0.31, "PBEsol": 0.74}, {"member": "4 atoms", "note": "Its flat form's atoms differ in height by 0.8 Å, so that form isn't a level layer. Its own record lists doubts.", "r²SCAN+rVV10": -1.41, "PBEsol": -1.48}], "agreement": {"margin": 0.05, "all methods": {"on_each_member's_sign": {"agree": 3, "disagree": 0}, "on_each_pair's_order": {"agree": 3, "disagree": 0}}, "PBEsol against r²SCAN+rVV10": {"on_each_member's_sign": {"agree": 3, "disagree": 0}, "on_each_pair's_order": {"agree": 3, "disagree": 0}, "mean_difference": -0.0667, "mean_absolute_difference_as_percent_of_the_mean_size": 5.4, "mean_absolute_difference_in_changes_between_members_as_percent_of_their_mean_size": 1.0}, "RPBE against r²SCAN+rVV10": {"on_each_member's_sign": {"agree": 2, "disagree": 0}, "on_each_pair's_order": {"agree": 1, "disagree": 0}, "mean_difference": -0.585, "mean_absolute_difference_as_percent_of_the_mean_size": 50.9, "mean_absolute_difference_in_changes_between_members_as_percent_of_their_mean_size": 29.2}}}, {"quantity": "binding of the last atom, against a lone adatom, in eV", "methods_and_checks": ["Slab DFT in our DFT code, on the lowest flat and heaped clusters that a search with learned potentials and DFT found. Each semilocal method relaxed those, and any hybrid's or VASP's values are single points. A positive binding is a gain. One that breaks or much stretches a bond of the slab counts as reacted, and is used only where no other was found, or where most clusters react. A cluster is heaped if an atom sits on top of others, or stands over 1.2 Å above one and clearly further from the slab, so an upright one counts. Any other is called flat, and can be tilted, puckered or even three-dimensional. Either may be a saddle. This method missed our own marks against measurements. In r²SCAN+rVV10, dimers' binding on metals had a median error of 47% (0.09 eV; always guessing the measured median gives 34%), too strong in 6 of 14, with the right sign in 10 of 11 changes over 0.1 eV. Lone atoms' binding, nearly all on metals, had a median error of 26% (0.53 eV; always guessing the measured median gives 15%), too strong in 21 of 26, with the right sign in 48 of 62 changes over 0.1 eV. Whether the flat cluster of six is the lower gave the observed wetting in 50 of 59 pairs, and wrongly said 'wets' in 9 and 'does not wet' in 0, while guessing that metals alone are wetted gets 50. No nitride, silica or passivated face was among these. The search can miss a form's lowest cluster, and the slab, its mesh or a sheet's cell can be too small. A search of twice the effort from another seed, on 25 random pairs whose surface mostly stays intact, ended over 0.1 eV lower for 8 of 129 structures and as much higher for 1 (by at most 1.2 eV, or 11% of that one's binding against free atoms). It found 6 forms that the first hadn't, and missed 3. With a denser mesh (and a metal one layer thicker) or a wider sheet, the binding per atom of 12 clusters of four against free atoms moved by at most 0.09 eV (2%). Heaped less flat moved by at most 0.11 eV (10% of its mean size), but for one case whose new search missed the lowest heap, by 2.0 eV."], "members": [{"member": "2 atoms", "r²SCAN+rVV10": 0.16, "RPBE": 0.05, "PBEsol": 0.19}, {"member": "3 atoms", "r²SCAN+rVV10": 0.29, "RPBE": 0.15, "PBEsol": 0.31}, {"member": "4 atoms", "note": "Its flat form's atoms differ in height by 0.8 Å, so that form isn't a level layer. Its own record lists doubts.", "r²SCAN+rVV10": -0.5, "RPBE": -0.16, "PBEsol": -0.44}, {"member": "5 atoms", "note": "Its own record lists doubts.", "r²SCAN+rVV10": -0.34, "RPBE": -0.18, "PBEsol": -0.27}, {"member": "6 atoms", "note": "Its own record lists doubts.", "r²SCAN+rVV10": 0.11, "RPBE": -0.25, "PBEsol": 0.0}], "agreement": {"margin": 0.05, "all methods": {"on_each_member's_sign": {"agree": 3, "disagree": 1, "too_close_to_tell": 1}, "on_each_pair's_order": {"agree": 6, "disagree": 2, "too_close_to_tell": 2}}, "RPBE against r²SCAN+rVV10": {"on_each_member's_sign": {"agree": 3, "disagree": 1, "too_close_to_tell": 1}, "on_each_pair's_order": {"agree": 6, "disagree": 2, "too_close_to_tell": 2}, "mean_difference": -0.022, "mean_absolute_difference_as_percent_of_the_mean_size": 79.3, "mean_absolute_difference_in_changes_between_members_as_percent_of_their_mean_size": 81.7}, "PBEsol against r²SCAN+rVV10": {"on_each_member's_sign": {"agree": 4, "disagree": 0, "too_close_to_tell": 1}, "on_each_pair's_order": {"agree": 9, "disagree": 0, "too_close_to_tell": 1}, "mean_difference": 0.014, "mean_absolute_difference_as_percent_of_the_mean_size": 20.7, "mean_absolute_difference_in_changes_between_members_as_percent_of_their_mean_size": 19.2}}}, {"quantity": "energy per atom over the bulk metal, in eV", "methods_and_checks": ["Slab DFT in our DFT code, on the lowest flat and heaped clusters that a search with learned potentials and DFT found. Each semilocal method relaxed those, and any hybrid's or VASP's values are single points. A positive binding is a gain. One that breaks or much stretches a bond of the slab counts as reacted, and is used only where no other was found, or where most clusters react. A cluster is heaped if an atom sits on top of others, or stands over 1.2 Å above one and clearly further from the slab, so an upright one counts. Any other is called flat, and can be tilted, puckered or even three-dimensional. Either may be a saddle. This method missed our own marks against measurements. In r²SCAN+rVV10, dimers' binding on metals had a median error of 47% (0.09 eV; always guessing the measured median gives 34%), too strong in 6 of 14, with the right sign in 10 of 11 changes over 0.1 eV. Lone atoms' binding, nearly all on metals, had a median error of 26% (0.53 eV; always guessing the measured median gives 15%), too strong in 21 of 26, with the right sign in 48 of 62 changes over 0.1 eV. Whether the flat cluster of six is the lower gave the observed wetting in 50 of 59 pairs, and wrongly said 'wets' in 9 and 'does not wet' in 0, while guessing that metals alone are wetted gets 50. No nitride, silica or passivated face was among these. The search can miss a form's lowest cluster, and the slab, its mesh or a sheet's cell can be too small. A search of twice the effort from another seed, on 25 random pairs whose surface mostly stays intact, ended over 0.1 eV lower for 8 of 129 structures and as much higher for 1 (by at most 1.2 eV, or 11% of that one's binding against free atoms). It found 6 forms that the first hadn't, and missed 3. With a denser mesh (and a metal one layer thicker) or a wider sheet, the binding per atom of 12 clusters of four against free atoms moved by at most 0.09 eV (2%). Heaped less flat moved by at most 0.11 eV (10% of its mean size), but for one case whose new search missed the lowest heap, by 2.0 eV."], "members": [{"member": "2 atoms", "r²SCAN+rVV10": 0.25, "RPBE": 0.06, "PBEsol": 0.24}, {"member": "3 atoms", "r²SCAN+rVV10": 0.18, "RPBE": 0.02, "PBEsol": 0.17}, {"member": "4 atoms", "note": "Its flat form's atoms differ in height by 0.8 Å, so that form isn't a level layer. Its own record lists doubts.", "r²SCAN+rVV10": 0.34, "RPBE": 0.07, "PBEsol": 0.32}, {"member": "5 atoms", "note": "Its own record lists doubts.", "r²SCAN+rVV10": 0.41, "RPBE": 0.11, "PBEsol": 0.38}, {"member": "6 atoms", "note": "Its own record lists doubts.", "r²SCAN+rVV10": 0.38, "RPBE": 0.15, "PBEsol": 0.37}], "agreement": {"margin": 0.04, "all methods": {"on_each_member's_sign": {"agree": 4, "disagree": 0, "too_close_to_tell": 1}, "on_each_pair's_order": {"agree": 5, "disagree": 0, "too_close_to_tell": 5}}, "RPBE against r²SCAN+rVV10": {"on_each_member's_sign": {"agree": 4, "disagree": 0, "too_close_to_tell": 1}, "on_each_pair's_order": {"agree": 5, "disagree": 0, "too_close_to_tell": 5}, "mean_difference": -0.23, "mean_absolute_difference_as_percent_of_the_mean_size": 73.7, "mean_absolute_difference_in_changes_between_members_as_percent_of_their_mean_size": 61.0}, "PBEsol against r²SCAN+rVV10": {"on_each_member's_sign": {"agree": 5, "disagree": 0}, "on_each_pair's_order": {"agree": 8, "disagree": 0, "too_close_to_tell": 2}, "mean_difference": -0.016, "mean_absolute_difference_as_percent_of_the_mean_size": 5.1, "mean_absolute_difference_in_changes_between_members_as_percent_of_their_mean_size": 8.5}}}]}